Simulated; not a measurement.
{"series": "Selective deposition: RuO₄ [ruthenium tetroxide] on a layer of MeSO₃H [methanesulfonic acid] on each surface", "what_changes": "the surface", "about": "These values are gathered from the members' own records, and the series may have further members that aren't given here. A pair of members is compared in the methods that have both. The methods disagree on it if two put it in opposite orders, each by more than any stated margin, and it's otherwise too close to tell if one is within that margin. Signs are counted likewise. A percentage is null where the mean size is within the margin. Agreement between methods doesn't show that they're right.", "quantities": [{"quantity": "the whole precursor's adsorption energy on the full layer, in eV", "methods_and_checks": ["Plane-wave PAW DFT on slabs in the DFT code. Learned potentials proposed the structures, r²SCAN+rVV10 converged them, and any other method is a single point on those. Energies have no zero-point terms. Each member has the fastest of its searched reactions, by transition-state theory at 250 °C and 10 Pa, so the sort can change along the series. A product can fall back until its by-product leaves, or until a further step uses it up, which is assumed to take a second. An H atom that splits off an arriving molecule on a metal is assumed not to return. The layer is one packing in a small periodic cell, on an ideal slab, and a missing molecule repeats in every cell. A real layer has a range of gaps, and boundaries and dirt, and can spread aside to make room. A co-reactant can also change it, as by hydrolysing a silane's remaining ligands. So these numbers don't say whether a real film grows. No barrier in a layer has been checked against a measurement. Forty cases on layers were searched again, from another seed and with twice the effort. In r²SCAN+rVV10, 76 bound states moved by 0.06 eV on average (5% of the binding), and three were lower by 0.2 to 0.9 eV. 126 reactions' tops moved by 0.15 eV (13% of their mean distance from the gas's level): 12 were lower by 0.2 to 1.3 eV, and 14 higher by 0.2 to 1.0. So the fastest rate at 250 °C moved over a hundredfold on 17 of 75 faces. Both searches share their potentials and their rules for sites, and can miss the same path. These are calculated steps on ideal slabs, and no forecast of whether or where a film grows, even where the methods agree. A rule that we built on such steps called 22 of 50 published cases of selective deposition rightly (44%), where always saying “no selectivity” gets 25."], "members": [{"member": "amorphous SiO₂ with 4.1 OH per nm²", "r²SCAN+rVV10": -0.56, "rev-vdW-DF2": -0.4, "optB88-vdW": -0.59, "HSE06-D3(BJ)": -0.57}, {"member": "amorphous Si₃N₄ with 4.3 NH₂ and 4.3 NH per nm²", "r²SCAN+rVV10": -0.63, "rev-vdW-DF2": -0.43, "optB88-vdW": -0.62, "HSE06-D3(BJ)": -0.6}, {"member": "bare Ru(0001)", "note": "It's held by a transfer of charge, with no bond, and so this depends on its coverage.", "r²SCAN+rVV10": -1.63, "rev-vdW-DF2": -1.52, "optB88-vdW": -1.64}, {"member": "bare TiN(100)", "note": "It's held by a transfer of charge, with no bond, and so this depends on its coverage.", "r²SCAN+rVV10": -0.74, "rev-vdW-DF2": -0.6, "optB88-vdW": -0.75}, {"member": "methylated amorphous SiO₂ (a model of SiOCH), with 2.8 Si–CH₃ and 1.4 OH per nm²", "r²SCAN+rVV10": -0.48, "rev-vdW-DF2": -0.4, "optB88-vdW": -0.61, "HSE06-D3(BJ)": -0.62, "ωB97M-V": -0.47}]}, {"quantity": "the energy of the fastest reaction's top on the full layer, from the reactants, in eV", "methods_and_checks": ["Plane-wave PAW DFT on slabs in the DFT code. Learned potentials proposed the structures, r²SCAN+rVV10 converged them, and any other method is a single point on those. Energies have no zero-point terms. Each member has the fastest of its searched reactions, by transition-state theory at 250 °C and 10 Pa, so the sort can change along the series. A product can fall back until its by-product leaves, or until a further step uses it up, which is assumed to take a second. An H atom that splits off an arriving molecule on a metal is assumed not to return. The layer is one packing in a small periodic cell, on an ideal slab, and a missing molecule repeats in every cell. A real layer has a range of gaps, and boundaries and dirt, and can spread aside to make room. A co-reactant can also change it, as by hydrolysing a silane's remaining ligands. So these numbers don't say whether a real film grows. No barrier in a layer has been checked against a measurement. Forty cases on layers were searched again, from another seed and with twice the effort. In r²SCAN+rVV10, 76 bound states moved by 0.06 eV on average (5% of the binding), and three were lower by 0.2 to 0.9 eV. 126 reactions' tops moved by 0.15 eV (13% of their mean distance from the gas's level): 12 were lower by 0.2 to 1.3 eV, and 14 higher by 0.2 to 1.0. So the fastest rate at 250 °C moved over a hundredfold on 17 of 75 faces. Both searches share their potentials and their rules for sites, and can miss the same path. These are calculated steps on ideal slabs, and no forecast of whether or where a film grows, even where the methods agree. A rule that we built on such steps called 22 of 50 published cases of selective deposition rightly (44%), where always saying “no selectivity” gets 25."], "members": [{"member": "amorphous SiO₂ with 4.1 OH per nm²", "note": "[CH₂O₃S]H* + RuO₄ → [CH₂O₃S]ORuO₂(OH)*, where the inhibitor's group is in square brackets.", "r²SCAN+rVV10": 0.89, "rev-vdW-DF2": 1.0, "optB88-vdW": 0.87, "HSE06-D3(BJ)": 0.89}, {"member": "amorphous Si₃N₄ with 4.3 NH₂ and 4.3 NH per nm²", "note": "[CH₂O₃S]H* + RuO₄ → [CH₂O₃S]ORuO₂(OH)*, where the inhibitor's group is in square brackets.", "r²SCAN+rVV10": 1.14, "rev-vdW-DF2": 1.16, "optB88-vdW": 1.1, "HSE06-D3(BJ)": 1.07}, {"member": "bare Ru(0001)", "note": "[CH₂O₃S]H* + RuO₄ → [CH₂O₃S]ORuO₂(OH)*, where the inhibitor's group is in square brackets.", "r²SCAN+rVV10": -0.32, "rev-vdW-DF2": -0.06, "optB88-vdW": -0.2}, {"member": "bare TiN(100)", "note": "[CH₂O₃S]H* + RuO₄ → [CH₂O₃S]ORuO₂(OH)*, where the inhibitor's group is in square brackets.", "r²SCAN+rVV10": 0.9, "rev-vdW-DF2": 0.99, "optB88-vdW": 0.89}, {"member": "methylated amorphous SiO₂ (a model of SiOCH), with 2.8 Si–CH₃ and 1.4 OH per nm²", "note": "C–H* + RuO₄ → C–(RuO₄·H)*.", "r²SCAN+rVV10": 0.81, "rev-vdW-DF2": 0.9, "optB88-vdW": 0.74, "HSE06-D3(BJ)": 0.66, "ωB97M-V": 0.84}]}, {"quantity": "the whole precursor's adsorption energy on the layer with one molecule missing, in eV", "methods_and_checks": ["Plane-wave PAW DFT on slabs in the DFT code. Learned potentials proposed the structures, r²SCAN+rVV10 converged them, and any other method is a single point on those. Energies have no zero-point terms. Each member has the fastest of its searched reactions, by transition-state theory at 250 °C and 10 Pa, so the sort can change along the series. A product can fall back until its by-product leaves, or until a further step uses it up, which is assumed to take a second. An H atom that splits off an arriving molecule on a metal is assumed not to return. The layer is one packing in a small periodic cell, on an ideal slab, and a missing molecule repeats in every cell. A real layer has a range of gaps, and boundaries and dirt, and can spread aside to make room. A co-reactant can also change it, as by hydrolysing a silane's remaining ligands. So these numbers don't say whether a real film grows. No barrier in a layer has been checked against a measurement. Forty cases on layers were searched again, from another seed and with twice the effort. In r²SCAN+rVV10, 76 bound states moved by 0.06 eV on average (5% of the binding), and three were lower by 0.2 to 0.9 eV. 126 reactions' tops moved by 0.15 eV (13% of their mean distance from the gas's level): 12 were lower by 0.2 to 1.3 eV, and 14 higher by 0.2 to 1.0. So the fastest rate at 250 °C moved over a hundredfold on 17 of 75 faces. Both searches share their potentials and their rules for sites, and can miss the same path. These are calculated steps on ideal slabs, and no forecast of whether or where a film grows, even where the methods agree. A rule that we built on such steps called 22 of 50 published cases of selective deposition rightly (44%), where always saying “no selectivity” gets 25."], "members": [{"member": "amorphous SiO₂ with 4.1 OH per nm²", "r²SCAN+rVV10": -0.61, "rev-vdW-DF2": -0.48, "optB88-vdW": -0.67, "HSE06-D3(BJ)": -0.63, "ωB97M-V": -0.58}, {"member": "amorphous Si₃N₄ with 4.3 NH₂ and 4.3 NH per nm²", "r²SCAN+rVV10": -0.72, "rev-vdW-DF2": -0.58, "optB88-vdW": -0.79, "HSE06-D3(BJ)": -0.67}, {"member": "bare Ru(0001)", "r²SCAN+rVV10": -3.23, "rev-vdW-DF2": -2.72, "optB88-vdW": -2.93}, {"member": "bare TiN(100)", "r²SCAN+rVV10": -4.67, "rev-vdW-DF2": -3.66, "optB88-vdW": -4.09}]}, {"quantity": "the energy of the fastest reaction's top on the layer with one molecule missing, from the reactants, in eV", "methods_and_checks": ["Plane-wave PAW DFT on slabs in the DFT code. Learned potentials proposed the structures, r²SCAN+rVV10 converged them, and any other method is a single point on those. Energies have no zero-point terms. Each member has the fastest of its searched reactions, by transition-state theory at 250 °C and 10 Pa, so the sort can change along the series. A product can fall back until its by-product leaves, or until a further step uses it up, which is assumed to take a second. An H atom that splits off an arriving molecule on a metal is assumed not to return. The layer is one packing in a small periodic cell, on an ideal slab, and a missing molecule repeats in every cell. A real layer has a range of gaps, and boundaries and dirt, and can spread aside to make room. A co-reactant can also change it, as by hydrolysing a silane's remaining ligands. So these numbers don't say whether a real film grows. No barrier in a layer has been checked against a measurement. Forty cases on layers were searched again, from another seed and with twice the effort. In r²SCAN+rVV10, 76 bound states moved by 0.06 eV on average (5% of the binding), and three were lower by 0.2 to 0.9 eV. 126 reactions' tops moved by 0.15 eV (13% of their mean distance from the gas's level): 12 were lower by 0.2 to 1.3 eV, and 14 higher by 0.2 to 1.0. So the fastest rate at 250 °C moved over a hundredfold on 17 of 75 faces. Both searches share their potentials and their rules for sites, and can miss the same path. These are calculated steps on ideal slabs, and no forecast of whether or where a film grows, even where the methods agree. A rule that we built on such steps called 22 of 50 published cases of selective deposition rightly (44%), where always saying “no selectivity” gets 25."], "members": [{"member": "amorphous SiO₂ with 4.1 OH per nm²", "note": "[CH₂O₃S]H* + RuO₄ → [CH₂O₃S]ORuO₂(OH)*, where the inhibitor's group is in square brackets.", "r²SCAN+rVV10": 0.85, "rev-vdW-DF2": 0.97, "optB88-vdW": 0.85, "HSE06-D3(BJ)": 0.83, "ωB97M-V": 0.92}, {"member": "amorphous Si₃N₄ with 4.3 NH₂ and 4.3 NH per nm²", "note": "[CH₂O₃S]H* + RuO₄ → [CH₂O₃S]ORuO₂(OH)*, where the inhibitor's group is in square brackets.", "r²SCAN+rVV10": 0.66, "rev-vdW-DF2": 0.75, "optB88-vdW": 0.61, "HSE06-D3(BJ)": 0.57}, {"member": "bare Ru(0001)", "note": "RuO₄ → RuO₃* + O*. Its top is a constrained structure, and no saddle. Somewhere on its path inhibitors have moved across the face, with no barrier calculated for that.", "r²SCAN+rVV10": -2.29, "rev-vdW-DF2": -1.83, "optB88-vdW": -2.12}, {"member": "bare TiN(100)", "note": "RuO₄ → RuO₃* + O*. It rises to its products."}]}]}